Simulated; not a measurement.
{"formula": "HgAl4O7", "space_group": "C2/c", "property": "orbital make-up of the electronic states", "method": {"name": "r²SCAN, with Löwdin's projections of the states", "program": "our DFT code", "known_error": "In our tests on 61 crystals, our DFT code and VASP agreed within 0.05 eV on a centre and 1 point on a share nine times in ten, but another choice of orbitals often changes a share by 10 to 60% of itself, and typically moves a centre by 0.1 eV, or by 0.3 for an early metal's d and 0.7 for a metal's p."}, "notes": ["Our DFT code projects the states on free atoms' orbitals, made orthogonal by Löwdin's method, and our own script averages over energy, so counts and shares are approximate.", "A shell's centre is the mean energy of the middle 80% of its filled states, over all its element's atoms, and its marks are the means around their 10% and 90% points. Its count includes its share of the bonds, so a formally empty shell has one too.", "What a shell has below the lowest energy that is counted, as in the 2s bands of N, O and F, is left out, so its count can be short.", "Energies are from the valence-band top, and states are counted down to −12 eV, or −17 for Hg 5d. A shell may have gaps between its marks, so its centre is a mean and needn't be a level. Weight in a distant band can pull a mark far out, and the centre too.", "The shares of the highest filled and the lowest empty state are means over any states that are degenerate with them. Those within 0.3 eV can differ, since a flatter band nearby can outweigh that state.", "These states are calculated without spin–orbit coupling, which would split Hg 5d.", "The remaining notes are on the crystal's structure and ground state.", "The gap in r²SCAN is typically 20 to 30% too narrow, by our tests."], "caution": "Some of these results are doubtful; see the notes after them.", "values": {"filled_shells": {"Hg 5d": {"electrons_per_atom": 9.9, "centre_eV": -4.44, "lower_mark_eV": -5.4, "upper_mark_eV": -1.7}, "Al 3p": {"electrons_per_atom": 0.7, "centre_eV": -3.63, "lower_mark_eV": -5.4, "upper_mark_eV": -1.5}, "O 2p": {"electrons_per_atom": 5.2, "centre_eV": -2.64, "lower_mark_eV": -5.3, "upper_mark_eV": -0.7}}, "shares_within_0.3_eV_of_the_valence_band_top_percent": {"O 2p": 80, "Hg 5d": 16, "Al 3p": 1, "the rest": 3}, "shares_within_0.3_eV_of_the_conduction_band_bottom_percent": {"O 2p": 16, "Al 3p": 3, "the rest": 81}, "shares_of_the_highest_filled_state_percent": {"O 2p": 97, "Hg 5d": 1, "the rest": 1}, "shares_of_the_lowest_empty_state_percent": {"O 2p": 12, "Al 3p": 1, "the rest": 87}}, "structure": {"cell": {"a": 12.752, "b": 8.946, "c": 5.45, "beta": 106.13}, "sites": [["Hg", "4e", 0, 0.2082, 0.25], ["Al", "8f", 0.1228, 0.4387, 0.7404], ["Al", "8f", 0.1594, 0.0831, 0.8098], ["O", "4e", 0, 0.4772, 0.25], ["O", "8f", 0.116, 0.0607, 0.0851], ["O", "8f", 0.119, 0.2519, 0.6512], ["O", "8f", 0.1956, 0.4474, 0.0741]], "relaxed_in": "r²SCAN", "starting_structure": "a guess, made by putting other elements into another crystal's structure, and relaxing or resizing it with learned potentials"}, "ground_state": {"method": "r²SCAN", "program": "our DFT code", "energy_above_hull_meV_per_atom": 65, "magnetic_order": "none"}, "notes_on_the_results": {"notes": ["The rest of the states lies in shells that aren't named, such as most elements' outer s, or in no orbital, as between the atoms. At the conduction-band bottom it is so large that the named shells are a poor description. Most metals' empty p shells aren't projected on, so their neighbours' counts and shares take in part of that weight."]}, "run_times": {"this_property": ["Our DFT code, r²SCAN single point with density of states (24 atoms, 80 k-points, 704-point k-mesh for the density of states): 41 s on 16 vCPUs (Intel Xeon)."]}}